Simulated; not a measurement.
{"material": "I4/mmm Rb₂CaH₄(001) on P4/nmm PbClF(001)", "family": "junctions of semiconductors and insulators", "design": {"substrate": "PbClF", "film": "Rb2CaH4", "fit": 1}, "method": "One abrupt interface between two stoichiometric slabs in vacuum, at 0 K, with the film strained to the substrate. Indices are on the axes of each space group's standard setting. Each crystal was relaxed beforehand in r²SCAN+rVV10 in VASP. The learned potential PET-MAD ranked its faces and endings, and with D3 chose the arrangement, and but for magnetic metals and some other magnets set the film's thinning and inner displacements and each slab's far face, which DFT holds as they are. r²SCAN+rVV10 in our DFT code (PAW, 480 eV, dipole correction) relaxed up to 6 Å on each side of the interface, and the same atoms of each slab alone, for up to three pairs of endings. The values are those of the pair with the highest work of separation less the cost of its two cuts, which is the potential's less what the bare slabs gain in DFT. Band edges are those of the unstrained bulk crystals in HSE06, plus any spin–orbit shift, lined up by the atoms' potentials in each slab's middle, and followed to the interface along any field there. The spin–orbit shifts of PbClF are HSE06's own, on that build. They're how far the whole zone's edges move, against the mean potential, when the coupling is turned on. The spin–orbit shifts of Rb₂CaH₄ are from r²SCAN in VASP.", "check_against_measurements": {"summary": "The valence offsets were compared with published measurements on 103 pairs, whatever face was measured, and the conduction offsets on 40, many of them derived from measured gaps. They were 0.91 and 0.93 eV off (root mean square). Half of the valence offsets were within 0.38 eV, but 19 missed by over 1 eV, and the worst by 3.9 eV. Sorted afterwards, those with a face that is said to be made neutral by a partly filled plane, or with a warning of a field, did no better than predicting no change, and those with a gap of over 6 eV were about 1.2 eV off. The work and the dipole are unchecked. About a fifth of the library was added after this comparison: most of its magnets, ordered alloys and semimetals, every crystal of over 24 atoms, and those with Pr, Nd or a noble gas.", "properties": {"valence offset": {"bar": "missed, with a mean error in a change of 0.92 eV, against a bar of 0.35 and 1.76 for predicting no change", "least_change_taken_as_resolved": "0.95 eV"}, "conduction offset": {"bar": "missed, with a mean error in a change of 0.70 eV, against a bar of 0.35 and 1.42 for predicting no change", "least_change_taken_as_resolved": "0.95 eV"}}}, "known_limit": "Our DFT code often warns that a k-mesh, which is shifted off Γ, lacks the crystal's symmetry. For 107 bulk crystals with that warning, the HSE06 gaps were within 0.1 eV of VASP's. Its effect on the slabs is untested.", "warnings": ["Nothing tests how far the two crystals would react in time, or whether this interface could be grown. Other faces, endings or oxygen contents can give very different values."], "caution": "Some of these results are doubtful; see the notes after them.", "substrate": {"formula": "PbClF", "space_group": "P4/nmm", "lattice_lengths_A": [4.088, 4.088, 7.194], "face": "(001)", "cells_in_the_ending": 1, "outer_planes_before_relaxing": "Cl, Pb at 1.0 Å, F₂ at 2.5 Å", "on_the_relaxed_bare_face": "each element's outermost atom lies at a depth of 0.0 Å for Cl, 1.1 Å for Pb and 2.6 Å for F", "hse06_gap_eV": 4.19, "r2scan_rvv10_gap_without_spin_orbit_coupling_eV": 3.88, "spin_orbit_coupling_included": true, "bare_ionisation_energy_eV": 8.15, "bare_electron_affinity_eV": 3.96}, "film": {"formula": "Rb2CaH4", "space_group": "I4/mmm", "lattice_lengths_A": [4.459, 4.459, 14.713], "face": "(001)", "cells_in_the_ending": 1, "outer_planes_before_relaxing": "RbH, CaH₂ at 2.3 Å", "on_the_relaxed_bare_face": "each element's outermost atom lies at a depth of 0.0 Å for H, 0.1 Å for Rb and 2.3 Å for Ca", "note": "The lattice lengths are the unstrained crystal's, and the bare levels the strained film's.", "hse06_gap_eV": 4.43, "r2scan_rvv10_gap_without_spin_orbit_coupling_eV": 3.72, "spin_orbit_coupling_included": true, "bare_ionisation_energy_eV": 4.75, "bare_electron_affinity_eV": 0.32}, "fit": "4 cells of Rb₂CaH₄(001) on 5 of PbClF(001), with [100] along [120], in 83.5 Å² and 174 atoms; the film is strained by +2.5% and +2.5% in the plane and −0.7% along its normal", "values": {"valence_offset_eV": 3.07, "conduction_offset_eV": 3.31, "work_of_separation_J_per_m2": 0.18, "shortest_distance_across_A": 3.3, "interface_dipole_eV": -0.33, "alignment": "staggered (type II), with the lower conduction edge in PbClF and the higher valence edge in Rb₂CaH₄"}, "standard_errors": {}, "definitions": {"valence_offset_eV": "The film's valence edge less the substrate's.", "conduction_offset_eV": "The film's conduction edge less the substrate's.", "work_of_separation_J_per_m2": "The energy to part the interface into two relaxed slabs, with the film still strained.", "shortest_distance_across_A": "The shortest distance between an atom of the substrate and one of the film.", "interface_dipole_eV": "How far joining raises the film's levels against the substrate's, from where a common vacuum level puts them."}, "search": ["the learned potential PET-MAD, with D3's dispersion, relaxed 32 placings, and has a work of separation of 0.28 J/m² for this one", "PbClF ends, before relaxing and in one cell of its face, in Cl, Pb at 1.0 Å, F₂ at 2.5 Å", "Rb₂CaH₄ ends, before relaxing and in one cell of its face, in RbH, CaH₂ at 2.3 Å"], "other_endings": [], "bonding": "shortest distance across 3.30 Å (Rb–Cl, the film's atom first); contacts within 1.17 times their covalent radii and 0.7 Å of both atoms' shortest: Rb–Cl 4.8 per nm² at 3.30–3.77 Å", "structure": {"cell_A": [[4.088, 8.175, 0.0], [-8.175, 4.088, 0.0], [0.0, 0.0, 56.0]], "symbols": "Cl Pb F F Pb Cl Cl Pb F F Pb Cl Cl Pb F F Pb Cl Cl Pb F F Pb Cl Cl Pb F F Pb Cl Cl Pb F F Pb Cl Cl Pb F F Pb Cl Cl Pb F F Pb Cl Cl Pb F F Pb Cl Cl Pb F F Pb Cl Cl Pb F F Pb Cl Cl Pb F F Pb Cl Cl Pb F F Pb Cl Cl Pb F F Pb Cl Cl Pb F F Pb Cl H Rb Ca H H Rb H H Rb Ca H H Rb H H Rb Ca H H Rb H H Rb Ca H H Rb H H Rb Ca H H Rb H H Rb Ca H H Rb H H Rb Ca H H Rb H H Rb Ca H H Rb H H Rb Ca H H Rb H H Rb Ca H H Rb H H Rb Ca H H Rb H H Rb Ca H H Rb H", "substrate_atoms": 90, "positions_from_the_learned_potential_A": [[-2.04, 4.09, 7.08], [-4.09, 6.12, 8.16], [-4.09, 4.09, 9.66], [-2.04, 6.14, 9.65], [-2.04, 4.09, 11.14], [-4.09, 6.13, 12.21], [-2.04, 4.09, 14.35], [-4.09, 6.13, 15.39], [-4.09, 4.09, 16.87], [-2.04, 6.13, 16.87], [-2.04, 4.09, 18.36], [-4.09, 6.13, 19.4], [-2.04, 4.09, 21.54], [-4.09, 6.14, 22.54], [-4.09, 4.1, 24.07], [-2.06, 6.15, 24.08], [-2.07, 4.09, 25.55], [-4.14, 6.19, 26.7], [-2.04, 8.18, 7.08], [-4.09, 10.21, 8.16], [-4.09, 8.18, 9.66], [-2.04, 10.22, 9.65], [-2.04, 8.18, 11.14], [-4.09, 10.22, 12.21], [-2.04, 8.18, 14.35], [-4.09, 10.22, 15.39], [-4.09, 8.18, 16.87], [-2.04, 10.22, 16.87], [-2.04, 8.18, 18.36], [-4.09, 10.22, 19.4], [-2.04, 8.18, 21.54], [-4.11, 10.21, 22.54], [-4.08, 8.18, 24.08], [-2.03, 10.22, 24.07], [-2.06, 8.19, 25.54], [-4.04, 10.14, 26.71], [-6.13, 4.09, 7.08], [-0.01, 2.04, 8.16], [0.0, 0.01, 9.66], [-6.13, 6.14, 9.65], [-6.13, 4.09, 11.14], [-0.0, 2.04, 12.21], [-6.13, 4.09, 14.35], [-0.0, 2.04, 15.39], [0.0, 0.0, 16.87], [-6.13, 6.13, 16.87], [-6.13, 4.09, 18.36], [-0.0, 2.04, 19.4], [-6.13, 4.09, 21.54], [-0.02, 2.06, 22.54], [-4.09, 12.25, 24.07], [-6.15, 6.13, 24.07], [-6.14, 4.09, 25.45], [-0.07, 1.99, 26.7], [-6.13, 8.18, 7.08], [-0.01, 6.12, 8.16], [0.0, 4.09, 9.66], [2.05, 6.14, 9.65], [2.04, 4.09, 11.14], [0.0, 6.13, 12.21], [2.04, 4.09, 14.35], [0.0, 6.13, 15.39], [-0.0, 4.09, 16.87], [2.04, 6.13, 16.87], [2.04, 4.09, 18.36], [0.0, 6.13, 19.4], [2.04, 4.09, 21.54], [-0.01, 6.13, 22.59], [-0.01, 4.08, 24.08], [2.05, 6.12, 24.08], [2.04, 4.08, 25.56], [0.01, 6.14, 26.65], [2.05, 8.18, 7.08], [-0.01, 10.21, 8.16], [0.0, 8.18, 9.66], [-2.04, 2.05, 9.65], [2.04, 8.18, 11.14], [0.0, 10.22, 12.21], [2.04, 8.18, 14.35], [0.0, 10.22, 15.39], [-0.0, 8.18, 16.87], [-2.04, 2.04, 16.87], [2.04, 8.18, 18.36], [0.0, 10.22, 19.4], [2.04, 8.18, 21.54], [0.0, 10.2, 22.54], [0.02, 8.19, 24.08], [-2.04, 2.05, 24.08], [2.05, 8.18, 25.54], [-4.02, 2.1, 26.69], [3.18, 7.21, 48.92], [-6.02, 4.14, 48.81], [-2.95, 5.17, 46.65], [-5.0, 6.19, 46.63], [-3.97, 3.13, 46.63], [-6.02, 4.15, 44.5], [-2.95, 5.17, 44.36], [-6.02, 4.15, 41.64], [3.17, 7.21, 41.51], [-6.02, 4.15, 39.35], [-3.98, 3.13, 39.35], [-5.0, 6.19, 39.35], [-2.96, 5.17, 37.2], [-6.02, 4.15, 37.06], [3.18, 7.21, 34.34], [-6.02, 4.15, 34.2], [3.16, 7.24, 32.05], [-2.98, 10.29, 32.13], [0.13, 1.1, 32.12], [-6.03, 4.16, 29.81], [-2.86, 5.03, 29.81], [1.14, 3.12, 48.92], [-3.98, 8.23, 48.81], [-0.91, 9.26, 46.65], [-2.96, 10.28, 46.63], [-1.93, 7.22, 46.63], [-3.98, 8.23, 44.5], [-0.91, 9.26, 44.36], [-3.98, 8.24, 41.64], [1.13, 3.12, 41.51], [-3.98, 8.23, 39.35], [-1.93, 7.22, 39.35], [-2.95, 10.28, 39.35], [-0.91, 9.26, 37.2], [-3.98, 8.23, 37.06], [1.13, 3.13, 34.34], [-3.98, 8.23, 34.2], [1.16, 3.14, 32.04], [-4.99, 6.17, 32.12], [2.17, 5.19, 32.17], [-3.99, 8.26, 29.83], [-1.03, 9.16, 29.82], [-0.91, 9.26, 48.92], [-1.94, 2.1, 48.81], [1.13, 3.13, 46.65], [-0.92, 4.15, 46.63], [0.11, 1.09, 46.63], [-1.93, 2.1, 44.5], [1.13, 3.13, 44.36], [-1.93, 2.11, 41.64], [-0.91, 9.26, 41.51], [-1.94, 2.1, 39.35], [0.11, 1.08, 39.35], [-0.91, 4.14, 39.35], [1.13, 3.12, 37.2], [-1.93, 2.1, 37.06], [-0.91, 9.26, 34.34], [-1.93, 2.1, 34.2], [-0.94, 9.25, 32.05], [1.11, 8.24, 32.17], [-4.0, 3.11, 32.13], [-1.95, 2.1, 29.82], [1.27, 3.22, 29.81], [-2.95, 5.17, 48.92], [0.11, 6.19, 48.81], [3.18, 7.22, 46.65], [1.13, 8.24, 46.63], [2.16, 5.17, 46.63], [0.11, 6.19, 44.5], [3.18, 7.21, 44.36], [0.11, 6.19, 41.64], [-2.96, 5.17, 41.51], [0.11, 6.19, 39.35], [2.15, 5.17, 39.35], [1.13, 8.23, 39.35], [3.17, 7.21, 37.2], [0.11, 6.19, 37.06], [-2.95, 5.17, 34.34], [0.11, 6.19, 34.2], [-2.95, 5.14, 32.04], [-0.9, 4.13, 32.16], [-1.94, 7.19, 32.17], [0.1, 6.2, 29.91], [3.09, 7.33, 29.82]], "relaxed_positions_A": [[-2.04, 4.09, 7.08], [-4.09, 6.12, 8.16], [-4.09, 4.09, 9.66], [-2.04, 6.14, 9.65], [-2.04, 4.09, 11.14], [-4.09, 6.13, 12.21], [-2.04, 4.09, 14.35], [-4.09, 6.13, 15.39], [-4.09, 4.09, 16.87], [-2.04, 6.13, 16.87], [-2.04, 4.09, 18.36], [-4.09, 6.13, 19.4], [-2.04, 4.09, 21.54], [-4.08, 6.14, 22.59], [-4.1, 4.1, 24.08], [-2.05, 6.15, 24.08], [-2.06, 4.09, 25.58], [-4.13, 6.19, 26.64], [-2.04, 8.18, 7.08], [-4.09, 10.21, 8.16], [-4.09, 8.18, 9.66], [-2.04, 10.22, 9.65], [-2.04, 8.18, 11.14], [-4.09, 10.22, 12.21], [-2.04, 8.18, 14.35], [-4.09, 10.22, 15.39], [-4.09, 8.18, 16.87], [-2.04, 10.22, 16.87], [-2.04, 8.18, 18.36], [-4.09, 10.22, 19.4], [-2.04, 8.18, 21.54], [-4.1, 10.21, 22.59], [-4.09, 8.17, 24.08], [-2.03, 10.22, 24.08], [-2.05, 8.19, 25.57], [-4.05, 10.14, 26.64], [-6.13, 4.09, 7.08], [-0.01, 2.04, 8.16], [0.0, 0.01, 9.66], [-6.13, 6.14, 9.65], [-6.13, 4.09, 11.14], [0.0, 2.04, 12.21], [-6.13, 4.09, 14.35], [0.0, 2.04, 15.39], [0.0, 0.0, 16.87], [-6.13, 6.13, 16.87], [-6.13, 4.09, 18.36], [0.0, 2.04, 19.4], [-6.13, 4.09, 21.54], [-0.01, 2.06, 22.59], [-4.08, 12.25, 24.08], [-6.15, 6.12, 24.08], [-6.13, 4.09, 25.48], [-0.07, 2.01, 26.65], [-6.13, 8.18, 7.08], [-0.01, 6.12, 8.16], [0.0, 4.09, 9.66], [2.05, 6.14, 9.65], [2.04, 4.09, 11.14], [0.0, 6.13, 12.21], [2.04, 4.09, 14.35], [0.0, 6.13, 15.39], [0.0, 4.09, 16.87], [2.04, 6.13, 16.87], [2.04, 4.09, 18.36], [0.0, 6.13, 19.4], [2.04, 4.09, 21.54], [0.0, 6.13, 22.63], [-0.01, 4.08, 24.09], [2.05, 6.12, 24.09], [2.04, 4.07, 25.59], [0.01, 6.14, 26.62], [2.05, 8.18, 7.08], [-0.01, 10.21, 8.16], [0.0, 8.18, 9.66], [-2.04, 2.05, 9.65], [2.04, 8.18, 11.14], [0.0, 10.22, 12.21], [2.04, 8.18, 14.35], [0.0, 10.22, 15.39], [0.0, 8.18, 16.87], [-2.04, 2.04, 16.87], [2.04, 8.18, 18.36], [0.0, 10.22, 19.4], [2.04, 8.18, 21.54], [0.01, 10.21, 22.59], [0.01, 8.19, 24.08], [-2.04, 2.05, 24.08], [2.06, 8.18, 25.58], [-4.02, 2.09, 26.64], [3.18, 7.21, 48.85], [-6.03, 4.14, 48.73], [-2.96, 5.17, 46.58], [-5.01, 6.19, 46.56], [-3.98, 3.13, 46.55], [-6.03, 4.14, 44.42], [-2.96, 5.17, 44.29], [-6.03, 4.15, 41.57], [3.17, 7.21, 41.43], [-6.03, 4.14, 39.28], [-3.98, 3.13, 39.28], [-5.0, 6.19, 39.28], [-2.96, 5.17, 37.12], [-6.02, 4.15, 36.99], [3.17, 7.21, 34.27], [-6.03, 4.15, 34.13], [3.16, 7.24, 31.99], [-2.97, 10.3, 31.98], [0.13, 1.09, 31.97], [-6.02, 4.15, 29.82], [-2.85, 5.02, 29.7], [1.13, 3.12, 48.85], [-3.98, 8.23, 48.73], [-0.92, 9.26, 46.58], [-2.96, 10.28, 46.56], [-1.94, 7.22, 46.55], [-3.98, 8.23, 44.42], [-0.92, 9.26, 44.29], [-3.98, 8.24, 41.57], [1.13, 3.12, 41.43], [-3.98, 8.23, 39.28], [-1.94, 7.21, 39.28], [-2.96, 10.27, 39.28], [-0.92, 9.25, 37.12], [-3.98, 8.23, 36.99], [1.13, 3.13, 34.27], [-3.98, 8.23, 34.13], [1.15, 3.14, 31.98], [-4.99, 6.17, 31.97], [2.17, 5.18, 32.02], [-3.99, 8.24, 29.8], [-1.06, 9.15, 29.71], [-0.91, 9.25, 48.85], [-1.94, 2.1, 48.73], [1.13, 3.13, 46.58], [-0.92, 4.15, 46.56], [0.11, 1.08, 46.55], [-1.94, 2.1, 44.42], [1.13, 3.12, 44.29], [-1.94, 2.1, 41.57], [-0.92, 9.25, 41.43], [-1.94, 2.1, 39.28], [0.1, 1.08, 39.28], [-0.91, 4.14, 39.28], [1.13, 3.12, 37.12], [-1.94, 2.1, 36.99], [-0.92, 9.26, 34.27], [-1.94, 2.1, 34.13], [-0.94, 9.24, 31.99], [1.11, 8.25, 32.02], [-4.01, 3.11, 31.98], [-1.94, 2.09, 29.8], [1.26, 3.23, 29.7], [-2.96, 5.17, 48.85], [0.1, 6.18, 48.73], [3.17, 7.22, 46.58], [1.12, 8.23, 46.56], [2.15, 5.17, 46.55], [0.1, 6.19, 44.42], [3.17, 7.21, 44.29], [0.11, 6.19, 41.57], [-2.96, 5.17, 41.43], [0.1, 6.19, 39.28], [2.15, 5.17, 39.28], [1.13, 8.23, 39.28], [3.17, 7.21, 37.12], [0.11, 6.19, 36.99], [-2.96, 5.17, 34.27], [0.1, 6.19, 34.13], [-2.95, 5.14, 31.98], [-0.9, 4.13, 32.02], [-1.95, 7.2, 32.02], [0.1, 6.19, 29.92], [3.06, 7.35, 29.71]], "largest_force_eV_per_A": 0.043}, "notes_on_the_results": {"warnings": ["The comparison with measurements had no search of the whole zone, and took every spin–orbit shift from r²SCAN, so it doesn't test how the edges of PbClF are found here."]}, "run_times": ["structure search with the learned potential PET-MAD and D3 (174 atoms): 420 s on 16 vCPUs (AMD EPYC).", "r²SCAN+rVV10 potentials and edges of a bulk crystal in our DFT code, 2 runs (6 to 7 atoms): 6 to 9 s each on 16 vCPUs (AMD EPYC).", "HSE06 band edges of a bulk crystal in our DFT code, 2 runs (6 to 7 atoms): 7 to 9 s each on 16 vCPUs (AMD EPYC, Intel Xeon).", "r²SCAN+rVV10 relaxation of a slab in our DFT code, 3 runs (84 to 174 atoms): 25 to 626 s each on 16 vCPUs (AMD EPYC, Intel Xeon).", "r²SCAN+rVV10 single point of a slab in our DFT code, 3 runs (84 to 174 atoms): 21 to 121 s each on 16 vCPUs (AMD EPYC, Intel Xeon).", "HSE06 band edges of PbClF, at listed points and over the zone, in our DFT code (6 atoms): 9 s on 16 vCPUs (AMD EPYC).", "HSE06 band edges of PbClF over the zone, without and with spin–orbit coupling, each started from r²SCAN, in our DFT code (6 atoms): 44 s on 16 vCPUs (Intel Xeon).", "HSE06 band edges of Rb₂CaH₄, at listed points and over the zone, in our DFT code (7 atoms): 8 s on 16 vCPUs (AMD EPYC)."]}